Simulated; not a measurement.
{"title": "Ordered monolayers of R–OH (R = butyl) on bare rutile TiO₂(110)", "method": "Plane-wave PAW DFT in VASP 6.6.1, at 0 K with no vibrations. rev-vdW-DF2 relaxed the structures, and r²SCAN+rVV10, optB88-vdW and BEEF-vdW are single points on those. The three vdW-DFs use VASP's recommended PAW datasets at 500 eV, and r²SCAN+rVV10 harder ones at 600 eV. The single points have real-space projectors, a dipole correction and on a metal a finer mesh of k-points than the relaxations. Smearing is Gaussian, of 0.15 eV on a metal and otherwise 0.03, and energies are extrapolated to none. At each density, rigid molecules with extended chains were packed from random starts, the learned potential PET-MAD-S with D3 relaxed and varied the best of those, and DFT relaxed the lowest few. The free molecule is the lowest of up to four conformers, with its chain extended. A second search on the potential began from the lowest arrangements of the heads and their protons that it had found with ethyl tails.", "known_errors": "This kind of calculation missed our marks against measured monolayers, each of which was compared at its measured density, or else at the one with the lowest energy per molecule. For 33 layers the change of work function was off by 0.5 to 0.6 eV (69 to 87%, by the functional), mostly too negative, which is about as poor as guessing one value. Only 8 of those were measured from a clean face, and there rev-vdW-DF2 was off by 0.4 eV (56%). The tilts of 22 were off by 23° (109%), mostly too large. The thicknesses of 13 were off by 18%, and the densities of 18 by 19%, both mostly too small. The energies are unchecked. A second, harder search of 55 random layers found a packing over 0.1 eV lower for 3 of them, by up to 0.3 eV (16%). It moved their changes of work function, which depend strongly on the packing, by about 0.14 eV (12%) on average, and by up to 1.6 eV. Finer k-points moved 16 layers' energies by at most 0.02 eV (0.3% on average). The layer is a perfect crystal with at most three molecules in its cell, on a flat face. So small a cell can space the heads unevenly, which overstates a layer's crowding. A real layer has disordered chains, domains and pinholes, and may rebuild the face, as thiolates do on Cu, Ag and Au by binding adatoms. The search started from the stated form of the head, with acidic protons free to move, so another form may be lower. No barrier to forming the layer, or to its falling apart, was calculated. The energies leave out the entropy that a gas loses on binding, and any solvent, so they don't by themselves say which density forms. ", "face": {"name": "bare rutile TiO₂(110)", "made": "The slab was cut from the bulk crystal, with 3 trilayers, of which the lowest is held. Its back has split water, which stands in for the crystal below. It keeps the lattice constants of r²SCAN+rVV10, and was relaxed again in each layer's own cell.", "caveat": "Binding on this face swings with the number of layers. On the bare slab, split water is bound about 0.1 eV (8%) more strongly than the mean for six and seven layers, and NH₃ within 2% of it. The slab's highest filled level lies in its lower half, about 0.3 eV inside the upper half's gap."}, "molecule": {"formula": "C₄H₁₀O", "smiles": "OCCCC", "R": "butyl"}, "equation": "R–OH → RO* + H*", "notation": "* marks what is on the face, and a negative energy is downhill from the clean face and the gas. The H* is on one of the face's anions. A tilt is from the face's normal, and the thickness runs from the clean face's highest atom to each molecule's highest, both other than H, and is averaged over the cell's molecules. The change of work function is that of the vacuum level over the face, against that under the slab. It leaves out band bending.", "layers": [{"molecules_per_nm²": 5.23, "area_per_molecule_Å²": 19.1, "molecules_in_the_cell": 2, "k_points": "3×3", "energy_of_the_equation_per_molecule_eV": {"rev-vdW-DF2": -1.17, "r²SCAN+rVV10": -1.25, "optB88-vdW": -1.36, "BEEF-vdW": -0.89}, "energy_per_area_in_rev-vdW-DF2_eV_per_nm²": -6.1, "tilt_of_each_tail_degrees": [11, 13], "thickness_Å": 6.1, "gauche_bonds_within_the_cell's_tails": 0, "each_molecule's_bonds_to_the_face_Å": ["none", "O–Ti 1.86"], "packings_relaxed_with_the_potential": 432, "DFT's_other_packings_above_it_eV_per_molecule": [0.18, 0.31], "notes_on_the_results": {"doubts": ["Not every molecule has a bond to the face, going by distances.", "Protons moved as it relaxed. In each cell the molecules have given 1 to the face, where by the equation they give 2. The values are of the relaxed structure."]}}, {"molecules_per_nm²": 3.49, "area_per_molecule_Å²": 28.7, "molecules_in_the_cell": 2, "k_points": "2×3", "energy_of_the_equation_per_molecule_eV": {"rev-vdW-DF2": -1.51, "r²SCAN+rVV10": -1.64, "optB88-vdW": -1.73, "BEEF-vdW": -1.09}, "energy_per_area_in_rev-vdW-DF2_eV_per_nm²": -5.3, "tilt_of_each_tail_degrees": [59, 68], "thickness_Å": 3.5, "gauche_bonds_within_the_cell's_tails": 0, "each_molecule's_bonds_to_the_face_Å": ["O–Ti 2.28", "O–Ti 1.86"], "packings_relaxed_with_the_potential": 398, "DFT's_other_packings_above_it_eV_per_molecule": [0.06, 0.09], "notes_on_the_results": {"doubts": ["Protons moved as it relaxed. In each cell the molecules have given 1 to the face, where by the equation they give 2. The values are of the relaxed structure."]}}, {"molecules_per_nm²": 2.61, "area_per_molecule_Å²": 38.3, "molecules_in_the_cell": 1, "k_points": "3×3", "energy_of_the_equation_per_molecule_eV": {"rev-vdW-DF2": -1.45, "r²SCAN+rVV10": -1.61, "optB88-vdW": -1.66, "BEEF-vdW": -1.04}, "energy_per_area_in_rev-vdW-DF2_eV_per_nm²": -3.8, "tilt_of_each_tail_degrees": [79], "thickness_Å": 2.9, "gauche_bonds_within_the_cell's_tails": 0, "each_molecule's_bonds_to_the_face_Å": ["O–Ti 1.82"], "packings_relaxed_with_the_potential": 180, "DFT's_other_packings_above_it_eV_per_molecule": [0.07, 0.1]}], "between_the_densities": {"molecules_per_nm²_with_the_lowest_energy_per_molecule": {"rev-vdW-DF2": 3.49, "r²SCAN+rVV10": 3.49, "optB88-vdW": 3.49, "BEEF-vdW": 3.49}, "one_density_is_within_0.05_eV_of_the_lowest_in_every_method": true, "energy_of_each_added_molecule_eV": {"from 2.61 to 3.49 per nm²": {"rev-vdW-DF2": -1.7, "r²SCAN+rVV10": -1.7, "optB88-vdW": -1.9, "BEEF-vdW": -1.2}, "from 3.49 to 5.23 per nm²": {"rev-vdW-DF2": -0.5, "r²SCAN+rVV10": -0.5, "optB88-vdW": -0.6, "BEEF-vdW": -0.5}}, "note": "An added molecule's energy is a small difference between two layers, which magnifies their errors several times."}, "structure_of_one_layer": {"molecules_per_nm²": 3.49, "cell_Å": [[-8.591, 1.743, 0.0], [1.449, -6.973, 0.0], [0.0, 0.0, 36.0]], "atoms_Å": ["O -8.49 1.58 1.39 held", "H -6.45 -4.73 1.00 held", "O -4.30 0.87 2.00 held", "H -3.32 -5.46 1.43 held", "Ti -4.76 -3.49 3.27 held", "Ti -1.66 -5.23 3.27 held", "O -1.94 0.15 3.27 held", "O -2.82 -3.64 3.27 held", "O -4.30 0.87 4.54 held", "O -8.58 1.71 5.32", "Ti -4.27 0.85 6.62", "Ti -3.52 -2.62 6.41", "O -2.39 -4.22 6.58", "O -0.89 -6.29 6.55", "O -8.55 1.76 7.88", "O -4.26 0.81 8.56", "Ti -8.54 1.71 10.10", "Ti -1.67 -5.34 9.89", "O -1.90 0.09 9.98", "O -2.82 -3.68 9.90", "O -4.25 0.86 11.12", "O -4.66 -3.65 1.39 held", "H -4.07 -2.98 1.00 held", "O -0.47 -4.36 2.00 held", "H -0.94 -3.72 1.43 held", "Ti -2.38 -1.74 3.27 held", "Ti 0.72 -3.49 3.27 held", "O -6.70 -3.33 3.27 held", "O -0.44 -1.90 3.27 held", "O -0.47 -4.36 4.54 held", "O -4.74 -3.52 5.30", "Ti -0.44 -4.38 6.67", "Ti -1.13 -0.86 6.66", "O -0.01 -2.48 6.61", "O -7.08 -2.78 6.53", "O -4.75 -3.47 7.83", "O -0.41 -4.44 8.55", "Ti -4.73 -3.51 9.61", "Ti -7.75 -1.73 9.87", "O -6.65 -3.37 10.00", "O -0.41 -1.93 9.81", "O -0.49 -4.31 11.16", "O -2.28 -1.90 1.39 held", "H -1.69 -1.24 1.00 held", "O -6.68 -0.87 2.00 held", "H -7.15 -0.23 1.43 held", "Ti 0.00 0.00 3.27 held", "Ti -5.49 0.00 3.27 held", "O -4.32 -1.59 3.27 held", "O -5.20 -5.38 3.27 held", "O -6.68 -0.87 4.54 held", "O -2.32 -1.75 5.31", "Ti -6.65 -0.90 6.61", "Ti -5.98 -4.42 6.53", "O -6.21 1.01 6.58", "O -4.71 -1.05 6.53", "O -2.40 -1.76 7.88", "O -6.60 -0.92 8.55", "Ti -2.32 -1.81 9.74", "Ti -5.44 -0.04 10.04", "O -4.27 -1.67 10.05", "O -5.15 -5.36 9.97", "O -6.69 -0.88 11.11", "O -10.53 -0.29 11.98", "C -11.59 -0.27 12.98", "C -11.67 1.08 13.67", "C -13.00 1.29 14.40", "C -13.10 2.71 14.97", "H -11.39 -1.09 13.70", "H -12.52 -0.49 12.45", "H -10.82 1.20 14.37", "H -11.58 1.86 12.89", "H -13.82 1.13 13.68", "H -13.12 0.55 15.21", "H -12.29 2.91 15.69", "H -14.06 2.87 15.49", "H -13.02 3.45 14.16", "O 0.01 -0.20 11.95", "C 0.94 0.12 12.99", "C 0.80 1.56 13.45", "C -0.57 1.88 14.06", "C -0.75 3.36 14.40", "H 1.97 -0.09 12.62", "H 0.75 -0.58 13.84", "H 1.60 1.76 14.19", "H 0.97 2.24 12.59", "H -1.34 1.58 13.34", "H -0.72 1.26 14.97", "H -0.59 3.98 13.50", "H -0.03 3.69 15.17", "H -1.77 3.56 14.78", "H -0.98 -3.62 11.68", "H -1.23 -1.34 12.18"]}, "run_times": ["rev-vdW-DF2 relaxation of a molecule in VASP, with the learned potential PET-MAD-S choosing the steps, 2 runs (15 atoms): 256 to 331 s each on 32 vCPUs (AMD EPYC).", "single points of a molecule in VASP, in rev-vdW-DF2, optB88-vdW, BEEF-vdW (15 atoms): 272 s on 32 vCPUs (AMD EPYC).", "single points of a molecule in VASP, in r²SCAN+rVV10 (15 atoms): 201 s on 32 vCPUs (AMD EPYC).", "search over packings with the learned potential PET-MAD-S and D3, 12 runs (60 to 93 atoms): 337 to 1,114 s each on 32 vCPUs (AMD EPYC, Intel Xeon).", "rev-vdW-DF2 relaxation in VASP, with the learned potential PET-MAD-S choosing the steps, 12 runs (57 to 93 atoms): 322 to 1,129 s each on 32 vCPUs (AMD EPYC, Intel Xeon).", "rev-vdW-DF2 relaxation in VASP, with the learned potential PET-MAD-S choosing the steps, 4 runs (42 atoms): 672 to 1,037 s each on 16 vCPUs (AMD EPYC, Intel Xeon).", "single points in VASP, in rev-vdW-DF2, optB88-vdW, BEEF-vdW, 4 runs (57 to 93 atoms): 273 to 658 s each on 32 vCPUs (AMD EPYC, Intel Xeon).", "single points in VASP, in r²SCAN+rVV10, 6 runs (42 to 93 atoms): 685 to 1,607 s each on 32 vCPUs (AMD EPYC, Intel Xeon).", "single points in VASP, in rev-vdW-DF2, with spin, 3 runs (57 to 93 atoms): 291 to 580 s each on 32 vCPUs (AMD EPYC, Intel Xeon).", "single points in VASP, in rev-vdW-DF2, optB88-vdW, BEEF-vdW, 2 runs (42 atoms): 516 to 570 s each on 16 vCPUs (AMD EPYC).", "search over packings with the learned potential PET-MAD-S and D3, 6 runs (51 to 57 atoms): 159 to 340 s each on 16 vCPUs (AMD EPYC, Intel Xeon)."]}